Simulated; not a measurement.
{"formula": "V6InSb", "space_group": "Pm-3", "property": "magnetic ground state among collinear orders", "method": {"name": "r²SCAN", "program": "dft", "known_error": "On metals of V to Ni other than oxides and halides in our tests, it told rightly whether a magnet has a net moment or is an antiferromagnet in 82 of 96, made strong magnets' net moments 14% too large on average, and gave moments to 13 of 22 that have no magnetic order. Its competing phases and elements may have used any of our builds. Put on one zero, their energies agreed within 0.13 meV per atom in nine of ten, but about one magnetic run in fifty ended in another state."}, "notes": ["The moments are spins alone, and a site's is that within a sphere whose radius is about 0.4 of its atom's shortest bond.", "The values with spin–orbit coupling rest on a further run, with no atom moved and the spins started along c. All the others leave it out.", "Plain r²SCAN's moments in the antiferromagnetic metals that we tested were about right where the measured ones are large, but 1 to 2 μB too high where those are about 2 μB or less. Plain r²SCAN also gives moments, small or large, to many metals that have no magnetic order.", "r²SCAN's large moments on V made several metals' volumes over 5% too large in our tests."], "caution": "Some of these results are doubtful; see the notes after them.", "structure": {"cell": {"a": 5.021}, "sites": [["V", "6f", 0.2518, 0, 0.5], ["In", "1a", 0, 0, 0], ["Sb", "1b", 0.5, 0.5, 0.5]], "relaxed_in": "r²SCAN", "starting_structure": "a guess, made by putting other elements into a known structure and scaling its cell"}, "values": {"magnetic_order": "antiferromagnetic", "kind_of_order_is_decided_in_this_method": true, "net_moment_μB_per_formula_unit": 0.0, "site_moments_μB": {"V": [1.5, -1.5]}, "with_spin_orbit": {"sizes_of_spin_moments_μB": {"V": 1.5}}, "without_it_on_the_same_k_points": {"sizes_of_spin_moments_μB": {"V": 1.5}}, "list_of_orders": [{"order": "the ground state's order (spins opposed in all of the V–V pairs at 2.49 Å and all at 2.53 Å)", "energy_meV_per_magnetic_atom": -72}, {"order": "spins opposed in 2/3 of the V–V pairs at 2.49 Å and 2/3 at 2.53 Å", "energy_meV_per_magnetic_atom": -51}, {"order": "spins opposed in all of the V–V pairs at 2.49 Å and none at 2.53 Å (0.6 μB on V)", "energy_meV_per_magnetic_atom": -4.4}, {"order": "parallel spins (0.1 μB on V)", "energy_meV_per_magnetic_atom": 0}]}, "ground_state": {"method": "r²SCAN", "program": "dft", "energy_above_hull_meV_per_atom": 38}, "notes_on_the_results": {"notes": ["By their coarse meshes of k-points, the list's energies can be several meV off.", "Spins are opposed in all of the V–V pairs at 2.49 Å and in all at 2.53 Å. The spins form alternating (111) layers, 1.5 Å apart.", "This is the lowest state found from 19 collinear starts. The list's distances and energies, per V, are from rougher runs with fewer k-points, on one structure close to the final one. With the two compared states relaxed and with the full k-points, this state lies 49 meV per V below parallel spins.", "In its magnetic order, a distortion strains the crystal by up to 0.3% and shifts atoms by up to 0.04 Å, which is averaged out in the structure that is given."]}}